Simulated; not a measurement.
{"series": "Ordered monolayers: R = butyl; bare wurtzite ZnO(10-10); 2.39 molecules per nm²", "what_changes": "the head", "about": "These values are gathered from the members' own records, and the series may have further members that aren't given here. A pair of members is compared in the methods that have both. The methods disagree on it if two put it in opposite orders, each by more than any stated margin, and it's otherwise too close to tell if one is within that margin. Signs are counted likewise. A percentage is null where the mean size is within the margin. Agreement between methods doesn't show that they're right.", "quantities": [{"quantity": "the energy of the equation, per molecule, in eV", "methods_and_checks": ["Plane-wave PAW DFT in VASP 6.6.1, at 0 K with no vibrations. rev-vdW-DF2 relaxed the structures, and r²SCAN+rVV10, optB88-vdW and BEEF-vdW are single points on those. These calculations missed our marks against measured monolayers, as their changes of work function are off by 69 to 87%, mostly too negative, and their energies are unchecked. A second, harder search of 55 random layers found a packing over 0.1 eV lower for 3 of them, by up to 0.3 eV (16%). It moved their changes of work function, which depend strongly on the packing, by about 0.14 eV (12%) on average, and by up to 1.6 eV."], "members": [{"member": "R–PO(OH)₂ → RPO₃H* + H*", "note": "Protons moved as it relaxed. In each cell the molecules have given 3 to the face, where by the equation they give 2. The values are of the relaxed structure.", "rev-vdW-DF2": -3.58, "r²SCAN+rVV10": -3.91, "optB88-vdW": -3.83, "BEEF-vdW": -3.16}, {"member": "R–SO₃H → RSO₃* + H*", "rev-vdW-DF2": -2.99, "r²SCAN+rVV10": -3.29, "optB88-vdW": -3.27, "BEEF-vdW": -2.78}], "agreement": {"margin": 0.1, "all methods": {"on_each_member's_sign": {"agree": 2, "disagree": 0}, "on_each_pair's_order": {"agree": 1, "disagree": 0}}, "r²SCAN+rVV10 against rev-vdW-DF2": {"on_each_member's_sign": {"agree": 2, "disagree": 0}, "on_each_pair's_order": {"agree": 1, "disagree": 0}, "mean_difference": -0.315, "mean_absolute_difference_as_percent_of_the_mean_size": 9.6, "mean_absolute_difference_in_changes_between_members_as_percent_of_their_mean_size": 5.1}, "optB88-vdW against rev-vdW-DF2": {"on_each_member's_sign": {"agree": 2, "disagree": 0}, "on_each_pair's_order": {"agree": 1, "disagree": 0}, "mean_difference": -0.265, "mean_absolute_difference_as_percent_of_the_mean_size": 8.1, "mean_absolute_difference_in_changes_between_members_as_percent_of_their_mean_size": 5.1}, "BEEF-vdW against rev-vdW-DF2": {"on_each_member's_sign": {"agree": 2, "disagree": 0}, "on_each_pair's_order": {"agree": 1, "disagree": 0}, "mean_difference": 0.315, "mean_absolute_difference_as_percent_of_the_mean_size": 9.6, "mean_absolute_difference_in_changes_between_members_as_percent_of_their_mean_size": 35.6}}}, {"quantity": "the change of work function, in eV", "methods_and_checks": ["Plane-wave PAW DFT in VASP 6.6.1, at 0 K with no vibrations. rev-vdW-DF2 relaxed the structures, and r²SCAN+rVV10, optB88-vdW and BEEF-vdW are single points on those. These calculations missed our marks against measured monolayers, as their changes of work function are off by 69 to 87%, mostly too negative, and their energies are unchecked. A second, harder search of 55 random layers found a packing over 0.1 eV lower for 3 of them, by up to 0.3 eV (16%). It moved their changes of work function, which depend strongly on the packing, by about 0.14 eV (12%) on average, and by up to 1.6 eV."], "members": [{"member": "R–PO(OH)₂ → RPO₃H* + H*", "note": "Protons moved as it relaxed. In each cell the molecules have given 3 to the face, where by the equation they give 2. The values are of the relaxed structure.", "rev-vdW-DF2": -0.45, "r²SCAN+rVV10": -0.37, "optB88-vdW": -0.44, "BEEF-vdW": -0.31}, {"member": "R–SO₃H → RSO₃* + H*", "rev-vdW-DF2": 0.15, "r²SCAN+rVV10": 0.22, "optB88-vdW": 0.15, "BEEF-vdW": 0.24}], "agreement": {"margin": 0.3, "all methods": {"on_each_member's_sign": {"agree": 1, "disagree": 0, "too_close_to_tell": 1}, "on_each_pair's_order": {"agree": 1, "disagree": 0}}, "r²SCAN+rVV10 against rev-vdW-DF2": {"on_each_member's_sign": {"agree": 1, "disagree": 0, "too_close_to_tell": 1}, "on_each_pair's_order": {"agree": 1, "disagree": 0}, "mean_difference": 0.075, "mean_absolute_difference_as_percent_of_the_mean_size": null, "mean_absolute_difference_in_changes_between_members_as_percent_of_their_mean_size": 1.7}, "optB88-vdW against rev-vdW-DF2": {"on_each_member's_sign": {"agree": 1, "disagree": 0, "too_close_to_tell": 1}, "on_each_pair's_order": {"agree": 1, "disagree": 0}, "mean_difference": 0.005, "mean_absolute_difference_as_percent_of_the_mean_size": null, "mean_absolute_difference_in_changes_between_members_as_percent_of_their_mean_size": 1.7}, "BEEF-vdW against rev-vdW-DF2": {"on_each_member's_sign": {"agree": 1, "disagree": 0, "too_close_to_tell": 1}, "on_each_pair's_order": {"agree": 1, "disagree": 0}, "mean_difference": 0.115, "mean_absolute_difference_as_percent_of_the_mean_size": null, "mean_absolute_difference_in_changes_between_members_as_percent_of_their_mean_size": 8.3}}}]}